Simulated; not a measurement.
{"series": "Thermal ALD from Co(Me-amd)2 and SiH3N(CH3)2", "what_changes": "the film or its face", "about": "These values are gathered from the members' own records, and the series may have further members that aren't given here. A pair of members is compared in the methods that have both. The methods disagree on it if two put it in opposite orders, each by more than any stated margin, and it's otherwise too close to tell if one is within that margin. Signs are counted likewise. A percentage is null where the mean size is within the margin. Agreement between methods doesn't show that they're right.", "quantities": [{"quantity": "the lowest temperature at which the precursor by itself goes on depositing its metal, or a carbide, nitride, oxide or phosphide of it, in K", "methods_and_checks": ["Our own mean-field simulations of thermal ALD on one face of the film, every 25 °C from 50 to 650 °C, with rate constants from plane-wave DFT: rev-vdW-DF2's structures and vibrations, and each functional's single points. Doses are 10 Pa of the precursor for 2 s and 100 Pa of each co-reactant for 10 s. optB88-vdW is close kin to rev-vdW-DF2, and RPBE has no dispersion, which can give a molecule a false barrier to landing. The model has only the film's own surface and buries free carbon only where a quantity says so, so it can miss the decomposition that ends a real window. It assumes that by-products never return, so that an uphill cycle can run, that a dose of Si or B limits itself, and that just one layer of a compound film can react in a cycle, and mixes freely. It also assumes that H and a co-reactant's own species don't crowd the precursor's, though in DFT's layers they do. Many windows rest on that, so a note gives rev-vdW-DF2's value with shared crowding where it differs. Each cycle has its own list of steps, whose choice can change a carbon-bearing precursor's growth hundreds of times, and decide whether there is any. A full layer can jam, since a step's products need their whole size in it, which can give a false lack of growth. Growth can be very sensitive to those sizes: making one residue 7% smaller cut one cycle's a hundredfold, and giving fragments that differ only in H their own sizes, in place of one, moved some onsets by over 200 K, in several functionals alike. Growth counts as the film's where it's near its composition, the precursor doesn't go on depositing with its residues, and no one foreign solid stays favoured, with over one atom a nm² of its foreign elements on the face, through all the doses (in unlimited growth, the precursor's) of the last cycle, or of most of the last ones where they swing. One usually is after some dose, so a real film may be impure. Growth doesn't count as self-limited where a longer dose of the precursor, or of a co-reactant with Al or Zn, was found to raise the deposit steeply, to several layers. All four functionals put every checked deposition from a halide, a carbonyl or RuO4 too far uphill, by about half of its enthalpy's mean size, so a lack of growth, or etching, may be false even where they agree. This model missed our pass mark against published processes (70% of each outcome right, and temperatures within 50 K, better than guessing their median and 75% in order). So did an earlier version, whose cases guided its changes. It ran at its own doses, on flat faces, and is fitted to no case, but wasn't built blind to any. Growth counted, self-limited or not, at any temperature that the paper tried, unless one foreign solid stayed favoured. The figures are rev-vdW-DF2's. Its new cases are too few for a pass. Of 6 processes that grew the metal, it grew it in 3, but all of those are just old cases with one more dose. In 6 that grew an oxide or a nitride, it grew no metal, but nothing else either. For 7 precursors, its temperatures of decomposition were a mean 219 K from the published ones (42% of the absolute temperature; +162 K with its sign), or 120 K (23%; +40 K) if their carbon can become graphite, against 85 K for guessing their median. Many of the published ones are only upper bounds, and one is disputed. On the old cases, which are no test of the changes, it grew the metal in 19 of the 24 that did (RPBE in 4, and rev-vdW-DF2 in 2 if every adsorbate crowds every other), and wrongly in 3 of the 11 that didn't. It was off by 78 K (16%; +58 K) in 18 lowest reported temperatures of growth, against 47 K for guessing, and by 267 K (50%; +255 K) in 8 of decomposition, or 126 K (24%; +37 K) with graphite, against 86 K. Temperatures outside 50 to 650 °C count as those ends, and without graphite 9 of the 15 precursors didn't decompose below 650 °C. Most of the processes that grew the metal burn the ligands of Ru, Rh or Ir, and none confirms the model's growth from a chloride, or of a silicide or an aluminide. The model also missed our pass mark on published processes for Co, Cu, Ni, Pt, W and four nitrides, with no silicide or aluminide among them. They were listed beforehand, but the model was then changed after runs on closely related cycles, and a few weren't calculated. In rev-vdW-DF2 it grew the metal in 13 of 15 that did (7 if every adsorbate crowds every other, and 4 in RPBE), though two of those were only a Cu precursor's own decomposition. The count stayed at 13 until more of nitrogen's steps were added, which made it 14, but that came after these results had been seen, so the gain is no test. It grew the metal in just 2 of 12 more that had been set aside as poorer tests. It grew a conducting nitride in 2 of 10 that did, and only from 450 °C. Of 28 that gave an oxide, another nitride or nothing, it wrongly grew the conductor in 11 (4 with that crowding), and nothing in 14. With O₂ or O₃ as the only co-reactant, all 12 processes of Co, Cu, Ni and W really gave oxides, but it gave the metal in 7. It was off by a mean 122 K (23% of the absolute temperature; +89 K with its sign) in 11 lowest reported temperatures of growth, most of all on the nitrides, against 79 K for guessing their median. In 11 temperatures of decomposition, many only bounds and none on Cu or Ni, it was off by 264 K (51%; +264 K), or 135 K (26%; +84 K) with graphite, against 66 K. Those figures count as 650 °C the 2 that didn't grow below that, and the 7 that didn't decompose (1 with graphite)."], "members": [{"member": "CoSi(100)", "note": "Perhaps lower in rev-vdW-DF2, optB88-vdW and RPBE. With shared crowding, 348 K. Any metal from the precursor by itself grows at this compound face's rates, though it would soon cover the face, so such growth may be false. As the precursor lands, a ligand already lets go of much of its hold on the metal, so its binding includes that, and its first barriers aren't those of the whole molecule. Whether a search finds such a form is partly chance, and can make similar precursors' binding differ by over 2 eV. The precursor's carbon has no sink in the model's main runs, so any that stays shuts the face, and limits the growth by assumption. A lack of deposition by the precursor alone, or a window's upper end, is therefore no sign that it's stable. In the other limit, if its carbon can also become graphite with no barrier, which may be too easy, the precursor alone first goes on depositing at 50 °C in rev-vdW-DF2. Only bare C atoms and chains become graphite, so any other fragments can jam the face, and delay that by over 100 K. Each functional takes free Co(Me-amd)2 at its own lowest spin, with 1 unpaired electron in rev-vdW-DF2, but 3 in r²SCAN+rVV10. On the face they all began from rev-vdW-DF2's spin, so one that favours another may bind it too weakly, by up to several tenths of an eV.", "rev-vdW-DF2": 323.0, "r²SCAN+rVV10": 423.0, "optB88-vdW": 323.0, "RPBE": 323.0}, {"member": "CoSi₂(110)", "note": "No temperature can be given in rev-vdW-DF2, r²SCAN+rVV10, optB88-vdW and RPBE. The precursor's carbon has no sink in the model's main runs, so any that stays shuts the face, and limits the growth by assumption. A lack of deposition by the precursor alone, or a window's upper end, is therefore no sign that it's stable. In the other limit, if its carbon can also become graphite with no barrier, which may be too easy, the precursor alone first goes on depositing at 350 °C in rev-vdW-DF2. Only bare C atoms and chains become graphite, so any other fragments can jam the face, and delay that by over 100 K. Each functional takes free Co(Me-amd)2 at its own lowest spin, with 1 unpaired electron in rev-vdW-DF2, but 3 in r²SCAN+rVV10. On the face they all began from rev-vdW-DF2's spin, so one that favours another may bind it too weakly, by up to several tenths of an eV."}, {"member": "CoSi₂(111)", "note": "With shared crowding, 573 K. Any metal from the precursor by itself grows at this compound face's rates, though it would soon cover the face, so such growth may be false. As the precursor lands, a ligand already lets go of much of its hold on the metal, so its binding includes that, and its first barriers aren't those of the whole molecule. Whether a search finds such a form is partly chance, and can make similar precursors' binding differ by over 2 eV. The precursor's carbon has no sink in the model's main runs, so any that stays shuts the face, and limits the growth by assumption. A lack of deposition by the precursor alone, or a window's upper end, is therefore no sign that it's stable. In the other limit, if its carbon can also become graphite with no barrier, which may be too easy, the precursor alone first goes on depositing at 250 °C in rev-vdW-DF2. Only bare C atoms and chains become graphite, so any other fragments can jam the face, and delay that by over 100 K. Each functional takes free Co(Me-amd)2 at its own lowest spin, with 1 unpaired electron in rev-vdW-DF2, but 3 in r²SCAN+rVV10. On the face they all began from rev-vdW-DF2's spin, so one that favours another may bind it too weakly, by up to several tenths of an eV.", "rev-vdW-DF2": 523.0, "r²SCAN+rVV10": 448.0, "optB88-vdW": 548.0, "RPBE": 748.0}], "agreement": {"margin": 25.0, "all methods but RPBE": {"on_each_member's_sign": {"agree": 2, "disagree": 0}, "on_each_pair's_order": {"agree": 0, "disagree": 0, "too_close_to_tell": 1}}, "all methods": {"on_each_member's_sign": {"agree": 2, "disagree": 0}, "on_each_pair's_order": {"agree": 0, "disagree": 0, "too_close_to_tell": 1}}, "r²SCAN+rVV10 against rev-vdW-DF2": {"on_each_member's_sign": {"agree": 2, "disagree": 0}, "on_each_pair's_order": {"agree": 0, "disagree": 0, "too_close_to_tell": 1}, "mean_difference": 12.5, "mean_absolute_difference_as_percent_of_the_mean_size": 20.7, "mean_absolute_difference_in_changes_between_members_as_percent_of_their_mean_size": 87.5}, "optB88-vdW against rev-vdW-DF2": {"on_each_member's_sign": {"agree": 2, "disagree": 0}, "on_each_pair's_order": {"agree": 1, "disagree": 0}, "mean_difference": 12.5, "mean_absolute_difference_as_percent_of_the_mean_size": 3.0, "mean_absolute_difference_in_changes_between_members_as_percent_of_their_mean_size": 12.5}, "RPBE against rev-vdW-DF2": {"on_each_member's_sign": {"agree": 2, "disagree": 0}, "on_each_pair's_order": {"agree": 1, "disagree": 0}, "mean_difference": 112.0, "mean_absolute_difference_as_percent_of_the_mean_size": 26.6, "mean_absolute_difference_in_changes_between_members_as_percent_of_their_mean_size": 112.5}}}, {"quantity": "the lowest temperature at which one dose of the precursor by itself leaves a C atom a nm² in broken ligands, in K", "methods_and_checks": ["Our own mean-field simulations of thermal ALD on one face of the film, every 25 °C from 50 to 650 °C, with rate constants from plane-wave DFT: rev-vdW-DF2's structures and vibrations, and each functional's single points. Doses are 10 Pa of the precursor for 2 s and 100 Pa of each co-reactant for 10 s. optB88-vdW is close kin to rev-vdW-DF2, and RPBE has no dispersion, which can give a molecule a false barrier to landing. The model has only the film's own surface and buries free carbon only where a quantity says so, so it can miss the decomposition that ends a real window. It assumes that by-products never return, so that an uphill cycle can run, that a dose of Si or B limits itself, and that just one layer of a compound film can react in a cycle, and mixes freely. It also assumes that H and a co-reactant's own species don't crowd the precursor's, though in DFT's layers they do. Many windows rest on that, so a note gives rev-vdW-DF2's value with shared crowding where it differs. Each cycle has its own list of steps, whose choice can change a carbon-bearing precursor's growth hundreds of times, and decide whether there is any. A full layer can jam, since a step's products need their whole size in it, which can give a false lack of growth. Growth can be very sensitive to those sizes: making one residue 7% smaller cut one cycle's a hundredfold, and giving fragments that differ only in H their own sizes, in place of one, moved some onsets by over 200 K, in several functionals alike. Growth counts as the film's where it's near its composition, the precursor doesn't go on depositing with its residues, and no one foreign solid stays favoured, with over one atom a nm² of its foreign elements on the face, through all the doses (in unlimited growth, the precursor's) of the last cycle, or of most of the last ones where they swing. One usually is after some dose, so a real film may be impure. Growth doesn't count as self-limited where a longer dose of the precursor, or of a co-reactant with Al or Zn, was found to raise the deposit steeply, to several layers. All four functionals put every checked deposition from a halide, a carbonyl or RuO4 too far uphill, by about half of its enthalpy's mean size, so a lack of growth, or etching, may be false even where they agree. This model missed our pass mark against published processes (70% of each outcome right, and temperatures within 50 K, better than guessing their median and 75% in order). So did an earlier version, whose cases guided its changes. It ran at its own doses, on flat faces, and is fitted to no case, but wasn't built blind to any. Growth counted, self-limited or not, at any temperature that the paper tried, unless one foreign solid stayed favoured. The figures are rev-vdW-DF2's. Its new cases are too few for a pass. Of 6 processes that grew the metal, it grew it in 3, but all of those are just old cases with one more dose. In 6 that grew an oxide or a nitride, it grew no metal, but nothing else either. For 7 precursors, its temperatures of decomposition were a mean 219 K from the published ones (42% of the absolute temperature; +162 K with its sign), or 120 K (23%; +40 K) if their carbon can become graphite, against 85 K for guessing their median. Many of the published ones are only upper bounds, and one is disputed. On the old cases, which are no test of the changes, it grew the metal in 19 of the 24 that did (RPBE in 4, and rev-vdW-DF2 in 2 if every adsorbate crowds every other), and wrongly in 3 of the 11 that didn't. It was off by 78 K (16%; +58 K) in 18 lowest reported temperatures of growth, against 47 K for guessing, and by 267 K (50%; +255 K) in 8 of decomposition, or 126 K (24%; +37 K) with graphite, against 86 K. Temperatures outside 50 to 650 °C count as those ends, and without graphite 9 of the 15 precursors didn't decompose below 650 °C. Most of the processes that grew the metal burn the ligands of Ru, Rh or Ir, and none confirms the model's growth from a chloride, or of a silicide or an aluminide. The model also missed our pass mark on published processes for Co, Cu, Ni, Pt, W and four nitrides, with no silicide or aluminide among them. They were listed beforehand, but the model was then changed after runs on closely related cycles, and a few weren't calculated. In rev-vdW-DF2 it grew the metal in 13 of 15 that did (7 if every adsorbate crowds every other, and 4 in RPBE), though two of those were only a Cu precursor's own decomposition. The count stayed at 13 until more of nitrogen's steps were added, which made it 14, but that came after these results had been seen, so the gain is no test. It grew the metal in just 2 of 12 more that had been set aside as poorer tests. It grew a conducting nitride in 2 of 10 that did, and only from 450 °C. Of 28 that gave an oxide, another nitride or nothing, it wrongly grew the conductor in 11 (4 with that crowding), and nothing in 14. With O₂ or O₃ as the only co-reactant, all 12 processes of Co, Cu, Ni and W really gave oxides, but it gave the metal in 7. It was off by a mean 122 K (23% of the absolute temperature; +89 K with its sign) in 11 lowest reported temperatures of growth, most of all on the nitrides, against 79 K for guessing their median. In 11 temperatures of decomposition, many only bounds and none on Cu or Ni, it was off by 264 K (51%; +264 K), or 135 K (26%; +84 K) with graphite, against 66 K. Those figures count as 650 °C the 2 that didn't grow below that, and the 7 that didn't decompose (1 with graphite)."], "members": [{"member": "CoSi(100)", "note": "Perhaps lower in rev-vdW-DF2, r²SCAN+rVV10 and optB88-vdW. Any metal from the precursor by itself grows at this compound face's rates, though it would soon cover the face, so such growth may be false. As the precursor lands, a ligand already lets go of much of its hold on the metal, so its binding includes that, and its first barriers aren't those of the whole molecule. Whether a search finds such a form is partly chance, and can make similar precursors' binding differ by over 2 eV. The precursor's carbon has no sink in the model's main runs, so any that stays shuts the face, and limits the growth by assumption. A lack of deposition by the precursor alone, or a window's upper end, is therefore no sign that it's stable. In the other limit, if its carbon can also become graphite with no barrier, which may be too easy, the precursor alone first goes on depositing at 50 °C in rev-vdW-DF2. Only bare C atoms and chains become graphite, so any other fragments can jam the face, and delay that by over 100 K. Each functional takes free Co(Me-amd)2 at its own lowest spin, with 1 unpaired electron in rev-vdW-DF2, but 3 in r²SCAN+rVV10. On the face they all began from rev-vdW-DF2's spin, so one that favours another may bind it too weakly, by up to several tenths of an eV.", "rev-vdW-DF2": 323.0, "r²SCAN+rVV10": 323.0, "optB88-vdW": 323.0, "RPBE": 348.0}, {"member": "CoSi₂(110)", "note": "None up to 923 K in RPBE. Perhaps lower in rev-vdW-DF2, r²SCAN+rVV10 and optB88-vdW. The precursor's carbon has no sink in the model's main runs, so any that stays shuts the face, and limits the growth by assumption. A lack of deposition by the precursor alone, or a window's upper end, is therefore no sign that it's stable. In the other limit, if its carbon can also become graphite with no barrier, which may be too easy, the precursor alone first goes on depositing at 350 °C in rev-vdW-DF2. Only bare C atoms and chains become graphite, so any other fragments can jam the face, and delay that by over 100 K. Each functional takes free Co(Me-amd)2 at its own lowest spin, with 1 unpaired electron in rev-vdW-DF2, but 3 in r²SCAN+rVV10. On the face they all began from rev-vdW-DF2's spin, so one that favours another may bind it too weakly, by up to several tenths of an eV.", "rev-vdW-DF2": 323.0, "r²SCAN+rVV10": 323.0, "optB88-vdW": 323.0}, {"member": "CoSi₂(111)", "note": "Perhaps lower in rev-vdW-DF2, r²SCAN+rVV10, optB88-vdW and RPBE. With shared crowding, 398 K. Any metal from the precursor by itself grows at this compound face's rates, though it would soon cover the face, so such growth may be false. As the precursor lands, a ligand already lets go of much of its hold on the metal, so its binding includes that, and its first barriers aren't those of the whole molecule. Whether a search finds such a form is partly chance, and can make similar precursors' binding differ by over 2 eV. The precursor's carbon has no sink in the model's main runs, so any that stays shuts the face, and limits the growth by assumption. A lack of deposition by the precursor alone, or a window's upper end, is therefore no sign that it's stable. In the other limit, if its carbon can also become graphite with no barrier, which may be too easy, the precursor alone first goes on depositing at 250 °C in rev-vdW-DF2. Only bare C atoms and chains become graphite, so any other fragments can jam the face, and delay that by over 100 K. Each functional takes free Co(Me-amd)2 at its own lowest spin, with 1 unpaired electron in rev-vdW-DF2, but 3 in r²SCAN+rVV10. On the face they all began from rev-vdW-DF2's spin, so one that favours another may bind it too weakly, by up to several tenths of an eV.", "rev-vdW-DF2": 323.0, "r²SCAN+rVV10": 323.0, "optB88-vdW": 323.0, "RPBE": 323.0}], "agreement": {"margin": 25.0, "all methods but RPBE": {"on_each_member's_sign": {"agree": 3, "disagree": 0}, "on_each_pair's_order": {"agree": 0, "disagree": 0, "too_close_to_tell": 3}}, "all methods": {"on_each_member's_sign": {"agree": 3, "disagree": 0}, "on_each_pair's_order": {"agree": 0, "disagree": 0, "too_close_to_tell": 3}}, "r²SCAN+rVV10 against rev-vdW-DF2": {"on_each_member's_sign": {"agree": 3, "disagree": 0}, "on_each_pair's_order": {"agree": 0, "disagree": 0, "too_close_to_tell": 3}, "mean_difference": 0.0, "mean_absolute_difference_as_percent_of_the_mean_size": 0.0, "mean_absolute_difference_in_changes_between_members_as_percent_of_their_mean_size": null}, "optB88-vdW against rev-vdW-DF2": {"on_each_member's_sign": {"agree": 3, "disagree": 0}, "on_each_pair's_order": {"agree": 0, "disagree": 0, "too_close_to_tell": 3}, "mean_difference": 0.0, "mean_absolute_difference_as_percent_of_the_mean_size": 0.0, "mean_absolute_difference_in_changes_between_members_as_percent_of_their_mean_size": null}, "RPBE against rev-vdW-DF2": {"on_each_member's_sign": {"agree": 2, "disagree": 0}, "on_each_pair's_order": {"agree": 0, "disagree": 0, "too_close_to_tell": 1}, "mean_difference": 12.5, "mean_absolute_difference_as_percent_of_the_mean_size": 3.9, "mean_absolute_difference_in_changes_between_members_as_percent_of_their_mean_size": null}}}, {"quantity": "the lowest temperature at which the precursor by itself goes on depositing if its carbon can also become graphite with no barrier, in K", "methods_and_checks": ["Our own mean-field simulations of thermal ALD on one face of the film, every 25 °C from 50 to 650 °C, with rate constants from plane-wave DFT: rev-vdW-DF2's structures and vibrations, and each functional's single points. Doses are 10 Pa of the precursor for 2 s and 100 Pa of each co-reactant for 10 s. optB88-vdW is close kin to rev-vdW-DF2, and RPBE has no dispersion, which can give a molecule a false barrier to landing. The model has only the film's own surface and buries free carbon only where a quantity says so, so it can miss the decomposition that ends a real window. It assumes that by-products never return, so that an uphill cycle can run, that a dose of Si or B limits itself, and that just one layer of a compound film can react in a cycle, and mixes freely. It also assumes that H and a co-reactant's own species don't crowd the precursor's, though in DFT's layers they do. Many windows rest on that, so a note gives rev-vdW-DF2's value with shared crowding where it differs. Each cycle has its own list of steps, whose choice can change a carbon-bearing precursor's growth hundreds of times, and decide whether there is any. A full layer can jam, since a step's products need their whole size in it, which can give a false lack of growth. Growth can be very sensitive to those sizes: making one residue 7% smaller cut one cycle's a hundredfold, and giving fragments that differ only in H their own sizes, in place of one, moved some onsets by over 200 K, in several functionals alike. Growth counts as the film's where it's near its composition, the precursor doesn't go on depositing with its residues, and no one foreign solid stays favoured, with over one atom a nm² of its foreign elements on the face, through all the doses (in unlimited growth, the precursor's) of the last cycle, or of most of the last ones where they swing. One usually is after some dose, so a real film may be impure. Growth doesn't count as self-limited where a longer dose of the precursor, or of a co-reactant with Al or Zn, was found to raise the deposit steeply, to several layers. All four functionals put every checked deposition from a halide, a carbonyl or RuO4 too far uphill, by about half of its enthalpy's mean size, so a lack of growth, or etching, may be false even where they agree. This model missed our pass mark against published processes (70% of each outcome right, and temperatures within 50 K, better than guessing their median and 75% in order). So did an earlier version, whose cases guided its changes. It ran at its own doses, on flat faces, and is fitted to no case, but wasn't built blind to any. Growth counted, self-limited or not, at any temperature that the paper tried, unless one foreign solid stayed favoured. The figures are rev-vdW-DF2's. Its new cases are too few for a pass. Of 6 processes that grew the metal, it grew it in 3, but all of those are just old cases with one more dose. In 6 that grew an oxide or a nitride, it grew no metal, but nothing else either. For 7 precursors, its temperatures of decomposition were a mean 219 K from the published ones (42% of the absolute temperature; +162 K with its sign), or 120 K (23%; +40 K) if their carbon can become graphite, against 85 K for guessing their median. Many of the published ones are only upper bounds, and one is disputed. On the old cases, which are no test of the changes, it grew the metal in 19 of the 24 that did (RPBE in 4, and rev-vdW-DF2 in 2 if every adsorbate crowds every other), and wrongly in 3 of the 11 that didn't. It was off by 78 K (16%; +58 K) in 18 lowest reported temperatures of growth, against 47 K for guessing, and by 267 K (50%; +255 K) in 8 of decomposition, or 126 K (24%; +37 K) with graphite, against 86 K. Temperatures outside 50 to 650 °C count as those ends, and without graphite 9 of the 15 precursors didn't decompose below 650 °C. Most of the processes that grew the metal burn the ligands of Ru, Rh or Ir, and none confirms the model's growth from a chloride, or of a silicide or an aluminide. The model also missed our pass mark on published processes for Co, Cu, Ni, Pt, W and four nitrides, with no silicide or aluminide among them. They were listed beforehand, but the model was then changed after runs on closely related cycles, and a few weren't calculated. In rev-vdW-DF2 it grew the metal in 13 of 15 that did (7 if every adsorbate crowds every other, and 4 in RPBE), though two of those were only a Cu precursor's own decomposition. The count stayed at 13 until more of nitrogen's steps were added, which made it 14, but that came after these results had been seen, so the gain is no test. It grew the metal in just 2 of 12 more that had been set aside as poorer tests. It grew a conducting nitride in 2 of 10 that did, and only from 450 °C. Of 28 that gave an oxide, another nitride or nothing, it wrongly grew the conductor in 11 (4 with that crowding), and nothing in 14. With O₂ or O₃ as the only co-reactant, all 12 processes of Co, Cu, Ni and W really gave oxides, but it gave the metal in 7. It was off by a mean 122 K (23% of the absolute temperature; +89 K with its sign) in 11 lowest reported temperatures of growth, most of all on the nitrides, against 79 K for guessing their median. In 11 temperatures of decomposition, many only bounds and none on Cu or Ni, it was off by 264 K (51%; +264 K), or 135 K (26%; +84 K) with graphite, against 66 K. Those figures count as 650 °C the 2 that didn't grow below that, and the 7 that didn't decompose (1 with graphite)."], "members": [{"member": "CoSi(100)", "note": "Perhaps lower in rev-vdW-DF2, optB88-vdW and RPBE. With shared crowding, 348 K. Any metal from the precursor by itself grows at this compound face's rates, though it would soon cover the face, so such growth may be false. As the precursor lands, a ligand already lets go of much of its hold on the metal, so its binding includes that, and its first barriers aren't those of the whole molecule. Whether a search finds such a form is partly chance, and can make similar precursors' binding differ by over 2 eV. The precursor's carbon has no sink in the model's main runs, so any that stays shuts the face, and limits the growth by assumption. A lack of deposition by the precursor alone, or a window's upper end, is therefore no sign that it's stable. In the other limit, if its carbon can also become graphite with no barrier, which may be too easy, the precursor alone first goes on depositing at 50 °C in rev-vdW-DF2. Only bare C atoms and chains become graphite, so any other fragments can jam the face, and delay that by over 100 K. Each functional takes free Co(Me-amd)2 at its own lowest spin, with 1 unpaired electron in rev-vdW-DF2, but 3 in r²SCAN+rVV10. On the face they all began from rev-vdW-DF2's spin, so one that favours another may bind it too weakly, by up to several tenths of an eV.", "rev-vdW-DF2": 323.0, "r²SCAN+rVV10": 423.0, "optB88-vdW": 323.0, "RPBE": 323.0}, {"member": "CoSi₂(110)", "note": "No temperature can be given in RPBE. With shared crowding, none. The precursor's carbon has no sink in the model's main runs, so any that stays shuts the face, and limits the growth by assumption. A lack of deposition by the precursor alone, or a window's upper end, is therefore no sign that it's stable. In the other limit, if its carbon can also become graphite with no barrier, which may be too easy, the precursor alone first goes on depositing at 350 °C in rev-vdW-DF2. Only bare C atoms and chains become graphite, so any other fragments can jam the face, and delay that by over 100 K. Each functional takes free Co(Me-amd)2 at its own lowest spin, with 1 unpaired electron in rev-vdW-DF2, but 3 in r²SCAN+rVV10. On the face they all began from rev-vdW-DF2's spin, so one that favours another may bind it too weakly, by up to several tenths of an eV.", "rev-vdW-DF2": 623.0, "r²SCAN+rVV10": 698.0, "optB88-vdW": 598.0}, {"member": "CoSi₂(111)", "note": "With shared crowding, 573 K. Any metal from the precursor by itself grows at this compound face's rates, though it would soon cover the face, so such growth may be false. As the precursor lands, a ligand already lets go of much of its hold on the metal, so its binding includes that, and its first barriers aren't those of the whole molecule. Whether a search finds such a form is partly chance, and can make similar precursors' binding differ by over 2 eV. The precursor's carbon has no sink in the model's main runs, so any that stays shuts the face, and limits the growth by assumption. A lack of deposition by the precursor alone, or a window's upper end, is therefore no sign that it's stable. In the other limit, if its carbon can also become graphite with no barrier, which may be too easy, the precursor alone first goes on depositing at 250 °C in rev-vdW-DF2. Only bare C atoms and chains become graphite, so any other fragments can jam the face, and delay that by over 100 K. Each functional takes free Co(Me-amd)2 at its own lowest spin, with 1 unpaired electron in rev-vdW-DF2, but 3 in r²SCAN+rVV10. On the face they all began from rev-vdW-DF2's spin, so one that favours another may bind it too weakly, by up to several tenths of an eV.", "rev-vdW-DF2": 523.0, "r²SCAN+rVV10": 448.0, "optB88-vdW": 548.0, "RPBE": 748.0}], "agreement": {"margin": 25.0, "all methods but RPBE": {"on_each_member's_sign": {"agree": 3, "disagree": 0}, "on_each_pair's_order": {"agree": 2, "disagree": 0, "too_close_to_tell": 1}}, "all methods": {"on_each_member's_sign": {"agree": 3, "disagree": 0}, "on_each_pair's_order": {"agree": 2, "disagree": 0, "too_close_to_tell": 1}}, "r²SCAN+rVV10 against rev-vdW-DF2": {"on_each_member's_sign": {"agree": 3, "disagree": 0}, "on_each_pair's_order": {"agree": 2, "disagree": 0, "too_close_to_tell": 1}, "mean_difference": 33.3, "mean_absolute_difference_as_percent_of_the_mean_size": 17.0, "mean_absolute_difference_in_changes_between_members_as_percent_of_their_mean_size": 58.3}, "optB88-vdW against rev-vdW-DF2": {"on_each_member's_sign": {"agree": 3, "disagree": 0}, "on_each_pair's_order": {"agree": 3, "disagree": 0}, "mean_difference": 0.0, "mean_absolute_difference_as_percent_of_the_mean_size": 3.4, "mean_absolute_difference_in_changes_between_members_as_percent_of_their_mean_size": 16.7}, "RPBE against rev-vdW-DF2": {"on_each_member's_sign": {"agree": 2, "disagree": 0}, "on_each_pair's_order": {"agree": 1, "disagree": 0}, "mean_difference": 112.0, "mean_absolute_difference_as_percent_of_the_mean_size": 26.6, "mean_absolute_difference_in_changes_between_members_as_percent_of_their_mean_size": 112.5}}}, {"quantity": "the width of the film's window of self-limited growth up to 400 °C, in K (25 for each temperature in it)", "methods_and_checks": ["Our own mean-field simulations of thermal ALD on one face of the film, every 25 °C from 50 to 650 °C, with rate constants from plane-wave DFT: rev-vdW-DF2's structures and vibrations, and each functional's single points. Doses are 10 Pa of the precursor for 2 s and 100 Pa of each co-reactant for 10 s. optB88-vdW is close kin to rev-vdW-DF2, and RPBE has no dispersion, which can give a molecule a false barrier to landing. The model has only the film's own surface and buries free carbon only where a quantity says so, so it can miss the decomposition that ends a real window. It assumes that by-products never return, so that an uphill cycle can run, that a dose of Si or B limits itself, and that just one layer of a compound film can react in a cycle, and mixes freely. It also assumes that H and a co-reactant's own species don't crowd the precursor's, though in DFT's layers they do. Many windows rest on that, so a note gives rev-vdW-DF2's value with shared crowding where it differs. Each cycle has its own list of steps, whose choice can change a carbon-bearing precursor's growth hundreds of times, and decide whether there is any. A full layer can jam, since a step's products need their whole size in it, which can give a false lack of growth. Growth can be very sensitive to those sizes: making one residue 7% smaller cut one cycle's a hundredfold, and giving fragments that differ only in H their own sizes, in place of one, moved some onsets by over 200 K, in several functionals alike. Growth counts as the film's where it's near its composition, the precursor doesn't go on depositing with its residues, and no one foreign solid stays favoured, with over one atom a nm² of its foreign elements on the face, through all the doses (in unlimited growth, the precursor's) of the last cycle, or of most of the last ones where they swing. One usually is after some dose, so a real film may be impure. Growth doesn't count as self-limited where a longer dose of the precursor, or of a co-reactant with Al or Zn, was found to raise the deposit steeply, to several layers. All four functionals put every checked deposition from a halide, a carbonyl or RuO4 too far uphill, by about half of its enthalpy's mean size, so a lack of growth, or etching, may be false even where they agree. This model missed our pass mark against published processes (70% of each outcome right, and temperatures within 50 K, better than guessing their median and 75% in order). So did an earlier version, whose cases guided its changes. It ran at its own doses, on flat faces, and is fitted to no case, but wasn't built blind to any. Growth counted, self-limited or not, at any temperature that the paper tried, unless one foreign solid stayed favoured. The figures are rev-vdW-DF2's. Its new cases are too few for a pass. Of 6 processes that grew the metal, it grew it in 3, but all of those are just old cases with one more dose. In 6 that grew an oxide or a nitride, it grew no metal, but nothing else either. For 7 precursors, its temperatures of decomposition were a mean 219 K from the published ones (42% of the absolute temperature; +162 K with its sign), or 120 K (23%; +40 K) if their carbon can become graphite, against 85 K for guessing their median. Many of the published ones are only upper bounds, and one is disputed. On the old cases, which are no test of the changes, it grew the metal in 19 of the 24 that did (RPBE in 4, and rev-vdW-DF2 in 2 if every adsorbate crowds every other), and wrongly in 3 of the 11 that didn't. It was off by 78 K (16%; +58 K) in 18 lowest reported temperatures of growth, against 47 K for guessing, and by 267 K (50%; +255 K) in 8 of decomposition, or 126 K (24%; +37 K) with graphite, against 86 K. Temperatures outside 50 to 650 °C count as those ends, and without graphite 9 of the 15 precursors didn't decompose below 650 °C. Most of the processes that grew the metal burn the ligands of Ru, Rh or Ir, and none confirms the model's growth from a chloride, or of a silicide or an aluminide. The model also missed our pass mark on published processes for Co, Cu, Ni, Pt, W and four nitrides, with no silicide or aluminide among them. They were listed beforehand, but the model was then changed after runs on closely related cycles, and a few weren't calculated. In rev-vdW-DF2 it grew the metal in 13 of 15 that did (7 if every adsorbate crowds every other, and 4 in RPBE), though two of those were only a Cu precursor's own decomposition. The count stayed at 13 until more of nitrogen's steps were added, which made it 14, but that came after these results had been seen, so the gain is no test. It grew the metal in just 2 of 12 more that had been set aside as poorer tests. It grew a conducting nitride in 2 of 10 that did, and only from 450 °C. Of 28 that gave an oxide, another nitride or nothing, it wrongly grew the conductor in 11 (4 with that crowding), and nothing in 14. With O₂ or O₃ as the only co-reactant, all 12 processes of Co, Cu, Ni and W really gave oxides, but it gave the metal in 7. It was off by a mean 122 K (23% of the absolute temperature; +89 K with its sign) in 11 lowest reported temperatures of growth, most of all on the nitrides, against 79 K for guessing their median. In 11 temperatures of decomposition, many only bounds and none on Cu or Ni, it was off by 264 K (51%; +264 K), or 135 K (26%; +84 K) with graphite, against 66 K. Those figures count as 650 °C the 2 that didn't grow below that, and the 7 that didn't decompose (1 with graphite)."], "members": [{"member": "CoSi(100)", "note": "Any metal from the precursor by itself grows at this compound face's rates, though it would soon cover the face, so such growth may be false. As the precursor lands, a ligand already lets go of much of its hold on the metal, so its binding includes that, and its first barriers aren't those of the whole molecule. Whether a search finds such a form is partly chance, and can make similar precursors' binding differ by over 2 eV. The precursor's carbon has no sink in the model's main runs, so any that stays shuts the face, and limits the growth by assumption. A lack of deposition by the precursor alone, or a window's upper end, is therefore no sign that it's stable. In the other limit, if its carbon can also become graphite with no barrier, which may be too easy, the precursor alone first goes on depositing at 50 °C in rev-vdW-DF2. Only bare C atoms and chains become graphite, so any other fragments can jam the face, and delay that by over 100 K. Each functional takes free Co(Me-amd)2 at its own lowest spin, with 1 unpaired electron in rev-vdW-DF2, but 3 in r²SCAN+rVV10. On the face they all began from rev-vdW-DF2's spin, so one that favours another may bind it too weakly, by up to several tenths of an eV. At 150 °C in rev-vdW-DF2; 175 °C in r²SCAN+rVV10; 175 to 200 °C in optB88-vdW the cycles don't settle, but swing, and their mean is given. Such swings need the model's uniform layer, and may not be real. In rev-vdW-DF2 at 125 and 175 to 200 °C a dose converts or removes nearly all of the main solid in the one layer within reach, so with a deeper reach it might go on.", "rev-vdW-DF2": 0.0, "r²SCAN+rVV10": 0.0, "optB88-vdW": 0.0, "RPBE": 0.0}, {"member": "CoSi₂(110)", "note": "The precursor's carbon has no sink in the model's main runs, so any that stays shuts the face, and limits the growth by assumption. A lack of deposition by the precursor alone, or a window's upper end, is therefore no sign that it's stable. In the other limit, if its carbon can also become graphite with no barrier, which may be too easy, the precursor alone first goes on depositing at 350 °C in rev-vdW-DF2. Only bare C atoms and chains become graphite, so any other fragments can jam the face, and delay that by over 100 K. Each functional takes free Co(Me-amd)2 at its own lowest spin, with 1 unpaired electron in rev-vdW-DF2, but 3 in r²SCAN+rVV10. On the face they all began from rev-vdW-DF2's spin, so one that favours another may bind it too weakly, by up to several tenths of an eV.", "rev-vdW-DF2": 0.0, "r²SCAN+rVV10": 0.0, "optB88-vdW": 0.0, "RPBE": 0.0}, {"member": "CoSi₂(111)", "note": "With shared crowding, 0 K. At 300 °C rev-vdW-DF2 favours solid C after Co(Me-amd)2, by 1.13 eV an atom. The model keeps such atoms on top, for another dose to remove, so a real film may be less pure, or that solid. Any metal from the precursor by itself grows at this compound face's rates, though it would soon cover the face, so such growth may be false. As the precursor lands, a ligand already lets go of much of its hold on the metal, so its binding includes that, and its first barriers aren't those of the whole molecule. Whether a search finds such a form is partly chance, and can make similar precursors' binding differ by over 2 eV. The precursor's carbon has no sink in the model's main runs, so any that stays shuts the face, and limits the growth by assumption. A lack of deposition by the precursor alone, or a window's upper end, is therefore no sign that it's stable. In the other limit, if its carbon can also become graphite with no barrier, which may be too easy, the precursor alone first goes on depositing at 250 °C in rev-vdW-DF2. Only bare C atoms and chains become graphite, so any other fragments can jam the face, and delay that by over 100 K. Each functional takes free Co(Me-amd)2 at its own lowest spin, with 1 unpaired electron in rev-vdW-DF2, but 3 in r²SCAN+rVV10. On the face they all began from rev-vdW-DF2's spin, so one that favours another may bind it too weakly, by up to several tenths of an eV. At 150 °C in rev-vdW-DF2 the cycles don't settle, but swing, and their mean is given. Such swings need the model's uniform layer, and may not be real. In rev-vdW-DF2 at 200 to 400 °C a dose converts or removes nearly all of the main solid in the one layer within reach, so with a deeper reach it might go on.", "rev-vdW-DF2": 50.0, "r²SCAN+rVV10": 0.0, "optB88-vdW": 25.0, "RPBE": 0.0}], "agreement": {"margin": 25.0, "all methods but RPBE": {"on_each_member's_sign": {"agree": 0, "disagree": 0, "too_close_to_tell": 3}, "on_each_pair's_order": {"agree": 0, "disagree": 0, "too_close_to_tell": 3}}, "all methods": {"on_each_member's_sign": {"agree": 0, "disagree": 0, "too_close_to_tell": 3}, "on_each_pair's_order": {"agree": 0, "disagree": 0, "too_close_to_tell": 3}}, "r²SCAN+rVV10 against rev-vdW-DF2": {"on_each_member's_sign": {"agree": 0, "disagree": 0, "too_close_to_tell": 3}, "on_each_pair's_order": {"agree": 0, "disagree": 0, "too_close_to_tell": 3}, "mean_difference": -16.7, "mean_absolute_difference_as_percent_of_the_mean_size": null, "mean_absolute_difference_in_changes_between_members_as_percent_of_their_mean_size": 100.0}, "optB88-vdW against rev-vdW-DF2": {"on_each_member's_sign": {"agree": 0, "disagree": 0, "too_close_to_tell": 3}, "on_each_pair's_order": {"agree": 0, "disagree": 0, "too_close_to_tell": 3}, "mean_difference": -8.33, "mean_absolute_difference_as_percent_of_the_mean_size": null, "mean_absolute_difference_in_changes_between_members_as_percent_of_their_mean_size": 50.0}, "RPBE against rev-vdW-DF2": {"on_each_member's_sign": {"agree": 0, "disagree": 0, "too_close_to_tell": 3}, "on_each_pair's_order": {"agree": 0, "disagree": 0, "too_close_to_tell": 3}, "mean_difference": -16.7, "mean_absolute_difference_as_percent_of_the_mean_size": null, "mean_absolute_difference_in_changes_between_members_as_percent_of_their_mean_size": 100.0}}}]}